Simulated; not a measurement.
{"formula": "Mg3CrN3", "space_group": "Cmcm", "property": "altermagnetism and spin splitting", "method": {"name": "r²SCAN", "program": "dft", "known_error": "Its classing of a given order agreed with a second analysis for all 137 antiferromagnets in our tests, so it is as sure as the calculated order and structure."}, "notes": ["In the calculated order, spins are opposed in all of the Cr–Cr pairs at 4.20 Å and in none at 4.37 Å. The real crystal's pattern can be another.", "The remaining notes are on the crystal's structure and ground state.", "r²SCAN can choose the wrong magnetic order, or give one to a crystal that really has none."], "caution": "The crystal's structure or ground state is in some doubt; see the notes after the results.", "structure": {"cell": {"a": 7.782, "b": 9.558, "c": 4.365}, "sites": [["Mg", "4c", 0, 0.1046, 0.25], ["Mg", "8g", 0.2251, 0.387, 0.25], ["Cr", "4c", 0, 0.6875, 0.25], ["N", "4c", 0, 0.8793, 0.25], ["N", "8g", 0.2066, 0.6167, 0.25]], "relaxed_in": "r²SCAN", "starting_structure": "a guess, made by putting other elements into another crystal's structure, and relaxing or resizing it with learned potentials"}, "values": {"is_altermagnet": false, "largest_spin_moment_within_a_sphere_μB": 0.76}, "ground_state": {"method": "r²SCAN", "program": "dft", "energy_above_hull_meV_per_atom": 88, "magnetic_order": "antiferromagnetic"}, "notes_on_the_results": {"notes": ["It isn't an altermagnet, since a translation takes one spin's atoms to the other's, which makes the two spins' bands the same at every k-point. None of the orders that were searched is one.", "The remaining notes are on the crystal's structure and ground state.", "Learned potentials relaxed some other structures of this formula and put them higher, and DFT didn't calculate them, so one may still be lower.", "Without a U, the gap in r²SCAN of a compound with moments on an open d shell can be several times too narrow."]}}